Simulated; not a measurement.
{"series": "Pairs of a vacancy of O with a defect on a site of O in polar orthorhombic HfO2, at the charge -1", "what_changes": "the partner", "about": "These values are gathered from the members' own records, and the series may have further members that aren't given here. A pair of members is compared in the methods that have both. The methods disagree on it if two put it in opposite orders, each by more than any stated margin, and it's otherwise too close to tell if one is within that margin. Signs are counted likewise. A percentage is null where the mean size is within the margin. Agreement between methods doesn't show that they're right.", "quantities": [{"quantity": "the relaxation volume with the Fermi level tied to the valence band's edge, in Å³", "methods_and_checks": ["Plane-wave PAW DFT, from supercells' stresses, with each method on its own lattice. Against measurements, and as a share of their mean size, HSE06 missed the volumes of 12 dopants in Si, Ge, GaAs and diamond by 20% on average, the pressure shifts of 16 levels in Si, Ge, GaAs and InP by 19%, and the traceless dipoles of 6 defects in Si and diamond by 26%, with every clear sign right. Most of those levels' shifts are largely the band's own. No other host was checked, and so no oxide or nitride."], "members": [{"member": "F on a site of O", "HSE06": 1.1, "DD-r²SCAN": 1.1, "r²SCAN": 0.9}, {"member": "N on a site of O", "HSE06": 0.5, "DD-r²SCAN": 0.8, "r²SCAN": 0.5}], "agreement": {"margin": 0.7, "all methods": {"on_each_member's_sign": {"agree": 1, "disagree": 0, "too_close_to_tell": 1}, "on_each_pair's_order": {"agree": 0, "disagree": 0, "too_close_to_tell": 1}}, "DD-r²SCAN against HSE06": {"on_each_member's_sign": {"agree": 1, "disagree": 0, "too_close_to_tell": 1}, "on_each_pair's_order": {"agree": 0, "disagree": 0, "too_close_to_tell": 1}, "mean_difference": 0.15, "mean_absolute_difference_as_percent_of_the_mean_size": 18.8, "mean_absolute_difference_in_changes_between_members_as_percent_of_their_mean_size": null}, "r²SCAN against HSE06": {"on_each_member's_sign": {"agree": 1, "disagree": 0, "too_close_to_tell": 1}, "on_each_pair's_order": {"agree": 0, "disagree": 0, "too_close_to_tell": 1}, "mean_difference": -0.1, "mean_absolute_difference_as_percent_of_the_mean_size": 12.5, "mean_absolute_difference_in_changes_between_members_as_percent_of_their_mean_size": null}}}]}